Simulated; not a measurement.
{"title": "P dissolved in NiSi, between its sites and at its vacancies", "series": ["Light impurities in NiSi, at Ni vacancies", "Light impurities in NiSi, at Si vacancies", "Light impurities in NiSi, between the sites", "P in silicides, at vacancies", "P in silicides, between the sites"], "method": "Plane-wave PAW DFT in VASP 6.6.1, in a neutral periodic cell of the ideal crystal, of fixed size, with no spin–orbit coupling. The supercells have no spin, though PBEsol tested the guest's main structures for a moment. The learned potentials PET-MAD-S 1.6 and PET-OMat-S 1.0 proposed structures and shaped the optimiser's steps, and give none of the values. r²SCAN relaxed them with quicker settings: a coarse 2×2×2 k-mesh, a smearing of 0.2 eV, a cutoff of 400 eV, and softer PAW datasets, some with fewer semicore shells. Those also gave the guest's force constants, by central differences with the host held still. Its final energies are single points at 500 eV, with the recommended or harder datasets, on a 5×5×5 mesh in the coarse mesh's density (Harris's energy), extrapolated from a smearing of 0.1 eV to none. For those each structure was given any symmetry that it had within 0.1 Å, and stretched to those datasets' lattice, which was relaxed at 800 eV. r²SCAN+rVV10, PBEsol and RPBE gave single points at those structures on the coarse mesh, stretched to each one's own lattice (for r²SCAN+rVV10 only to first order, by the pressure), and take r²SCAN's correction for the mesh and its force constants. Each relaxed its own gases and elements.", "search": "Each potential relaxed the guest from starts all over the crystal and within 2.8 Å of each vacancy, and shook the lowest forms. Forms with a neighbour of another element in the vacancy, and the guest at that neighbour's site, were also sought. r²SCAN screened the unlike low ones by single points, and relaxed the likeliest. A lower form can be missed, and the guest meets no other defect or guest. Twenty random cases were searched again, harder and from another seed but with the same potentials. They gave no lower interstitial, and one trap that was 0.04 eV lower. ", "definitions": "A solution energy is that of putting one guest atom in the crystal, in the lowest form found, and is positive where that costs energy. It's static unless it has the zero-point energies, of the guest and the gas alone. At a vacancy the guest may take the empty site or lie beside it, and the removed atom joins its own pure element (face-centred cubic Ni; diamond-cubic Si), so those energies are lower in a crystal that is poor in that element, and the sites are not for one equilibrium. A binding energy is that gained when an interstitial guest meets a vacancy that is already there. A solubility is the guests per host atom in equilibrium with 1 bar of each named gas, for an ideal gas and guests that don't meet. Above about −2 it only says how far the guest's activity must fall for the solution to be dilute, and any compound that the guest forms with the host would cap it. Values at a temperature count the guest's own harmonic vibrations and its equivalent places, but not the host's vibrations, expansion, melting or changes of phase, which can be worth a decade or two. A relaxation volume is the defect's swelling of the crystal at a fixed shape: the rise in the cell's pressure times its volume, over the bulk modulus for an even scaling of the perfect crystal. A free crystal's can differ much where the crystal is anisotropic or its atoms shift under pressure, and a small one even in sign. The strain energy is roughly what the even swelling would release, and hasn't been taken off.", "known_errors": "We found no sound measurement for this sort of guest and host, so these values are unchecked. In tests, a still finer mesh moved solution and binding energies by up to 0.07 eV (6%) in eight cases, harder datasets at 600 eV by up to 0.04 eV (1%) in six, and a self-consistent density moved five solution energies by up to 0.03 eV (1%). Seventeen metals' vacancies were within 3% of a second program's. The fine mesh's own correction can be 0.6 eV (20 to 60%), so the other methods, which borrow it, aren't wholly independent. The cell's size wasn't tested. Relaxation volumes come from the coarse mesh, and were up to 12% off for five interstitials, and probably about 20% for copper's vacancy, though one doubtful test gave 50%.", "doubts": ["Some of these results are doubtful; see the notes after them."], "host": {"name": "NiSi", "structure": "MnP type", "space_group": "Pnma (62)", "r²SCAN lattice constants, Å": [5.109, 3.343, 5.572], "r²SCAN bulk modulus, under a uniform stretch with no relaxation, GPa": 191, "supercell": "96 sites, about 11 Å or more from their images", "formation energy, eV per atom": {"r²SCAN": -0.48, "r²SCAN+rVV10": -0.49, "PBEsol": -0.59, "RPBE": -0.47}, "r²SCAN mean Bader charges, e": {"Ni": -0.55, "Si": 0.55}}, "forms": {"as an interstitial": {"solution energy, eV": {"from P₂ gas": {"static": {"r²SCAN": 1.8, "r²SCAN+rVV10": 1.64, "PBEsol": 1.46, "RPBE": 1.87}, "with zero-point energies": {"r²SCAN": 1.84, "r²SCAN+rVV10": 1.68, "PBEsol": 1.5, "RPBE": 1.91}}, "from PH₃, leaving H₂": {"static": {"r²SCAN": 2.77, "r²SCAN+rVV10": 2.62, "PBEsol": 2.53, "RPBE": 2.68}, "with zero-point energies": {"r²SCAN": 2.59, "r²SCAN+rVV10": 2.44, "PBEsol": 2.36, "RPBE": 2.51}}}, "agreement": "r²SCAN, r²SCAN+rVV10, PBEsol and RPBE put the static solution energy from P₂ gas from 1.46 to 1.87 eV, a spread of 23% of r²SCAN's value.", "log₁₀ of the solubility in this form": {"under P₂": {"100 °C": {"r²SCAN": -29.3, "r²SCAN+rVV10": -27.3, "PBEsol": -24.8, "RPBE": -30.5}, "400 °C": {"r²SCAN": -18.3, "r²SCAN+rVV10": -17.1, "PBEsol": -15.7, "RPBE": -18.9}, "800 °C": {"r²SCAN": -13.1, "r²SCAN+rVV10": -12.4, "PBEsol": -11.5, "RPBE": -13.5}}, "under PH₃ and H₂": {"100 °C": {"r²SCAN": -35.7, "r²SCAN+rVV10": -33.6, "PBEsol": -32.5, "RPBE": -34.6}, "400 °C": {"r²SCAN": -19.3, "r²SCAN+rVV10": -18.2, "PBEsol": -17.6, "RPBE": -18.8}, "800 °C": {"r²SCAN": -11.6, "r²SCAN+rVV10": -10.9, "PBEsol": -10.5, "RPBE": -11.3}}}, "r²SCAN's lowest form": {"form": "The guest is on a site of Si, 0.24 Å from its centre. An atom of Si (2.2 Å from the guest) stands on a site of Ni. An atom of Ni (3.9 Å from the guest) lies off the sites, or shares one.", "guest's nearest atoms' distances, Å": {"Ni": [2.19, 2.26, 2.27, 2.27, 2.55], "Si": [2.22, 2.53]}, "guest's Bader charge, e": -0.69, "guest's Bader volume, Å³": 14.9, "quanta of the guest's vibrations, meV": [35, 42, 50], "relaxation volume, Å³": 17.6, "strain energy of the fixed cell, eV": 0.16, "atoms around the guest (x y z from it, Å)": "Ni -1.67 -0.19 -1.40; Si 0.84 -1.81 0.97; Ni 0.91 1.54 1.38; Ni -1.60 1.44 0.72; Ni 0.86 -0.14 -2.10; Si 1.84 1.53 -0.82; Ni -1.55 -1.88 0.76; Si 1.98 -1.90 -1.16; Si -0.04 3.18 0.11; Si -0.77 1.51 -2.70; Si -2.55 -0.23 2.01; Si 2.56 0.12 2.05; Si -0.76 -1.89 -2.66; Si -0.78 1.48 2.93"}, "other low forms": [{"static energy over that form, eV": {"r²SCAN": 0.01, "r²SCAN+rVV10": 0.02, "PBEsol": 0.0, "RPBE": -0.02}, "in r²SCAN": {"form": "The guest is on a site of Ni, 0.54 Å from its centre. An atom of Ni (2.1 Å from the guest) lies off the sites, or shares one.", "guest's nearest atoms' distances, Å": {"Ni": [2.14, 2.32, 2.75], "Si": [2.22, 2.22, 2.36, 2.46]}, "guest's Bader charge, e": -1.3, "guest's Bader volume, Å³": 16.7, "quanta of the guest's vibrations, meV": [30, 46, 52], "relaxation volume, Å³": 17.8, "strain energy of the fixed cell, eV": 0.16, "atoms around the guest (x y z from it, Å)": "Ni 1.24 0.00 1.75; Si -0.76 1.89 -0.89; Si -0.76 -1.89 -0.89; Ni -2.31 0.00 -0.15; Si 1.21 0.00 -2.03; Si -1.30 0.00 2.09; Ni 2.74 0.00 -0.22; Si 1.80 2.00 1.15; Si 1.80 -2.00 1.15; Ni 0.08 1.87 2.74; Ni 0.08 -1.87 2.74; Ni 0.17 -3.43 0.50; Ni 0.17 3.43 0.50; Ni 0.11 1.74 -3.02; Ni 0.11 -1.74 -3.02"}}, {"static energy over that form, eV": {"r²SCAN": 0.14, "r²SCAN+rVV10": 0.15, "PBEsol": 0.14, "RPBE": 0.12}, "in r²SCAN": {"form": "The guest is on a site of Si, 0.29 Å from its centre. An atom of Si (2.3 Å from the guest) stands on a site of Ni. An atom of Ni (3.8 Å from the guest) lies off the sites, or shares one.", "guest's nearest atoms' distances, Å": {"Ni": [2.24, 2.24, 2.27, 2.27, 2.27], "Si": [2.3, 2.9]}, "guest's Bader charge, e": -0.48, "guest's Bader volume, Å³": 14.2, "quanta of the guest's vibrations, meV": [35, 40, 42], "relaxation volume, Å³": 18.2, "strain energy of the fixed cell, eV": 0.17, "atoms around the guest (x y z from it, Å)": "Ni 1.42 1.70 -0.36; Ni 1.42 -1.70 -0.36; Ni -1.11 1.67 -1.07; Ni -1.11 -1.67 -1.07; Ni 1.47 0.00 1.73; Si -1.12 0.00 2.00; Si 2.40 0.00 -1.63; Si -2.03 1.89 1.07; Si -2.03 -1.89 1.07; Si 0.57 1.70 -2.58; Si 0.57 -1.70 -2.58; Si -2.76 0.00 -1.63; Ni -1.06 0.00 -3.10; Si -0.16 -3.39 0.21; Si -0.16 3.39 0.21"}}]}, "at the Ni vacancy": {"lone vacancy's formation energy, eV": {"r²SCAN": 2.09, "r²SCAN+rVV10": 2.12, "PBEsol": 2.08, "RPBE": 1.93}, "solution energy, with the making of the vacancy, eV": {"from P₂ gas": {"static": {"r²SCAN": 1.94, "r²SCAN+rVV10": 1.76, "PBEsol": 1.56, "RPBE": 2.06}, "with zero-point energies": {"r²SCAN": 1.97, "r²SCAN+rVV10": 1.79, "PBEsol": 1.6, "RPBE": 2.1}}, "from PH₃, leaving H₂": {"static": {"r²SCAN": 2.91, "r²SCAN+rVV10": 2.73, "PBEsol": 2.63, "RPBE": 2.87}, "with zero-point energies": {"r²SCAN": 2.73, "r²SCAN+rVV10": 2.55, "PBEsol": 2.46, "RPBE": 2.7}}}, "binding energy, eV": {"static": {"r²SCAN": 1.95, "r²SCAN+rVV10": 2.01, "PBEsol": 1.98, "RPBE": 1.74}, "with zero-point energies": {"r²SCAN": 1.95, "r²SCAN+rVV10": 2.01, "PBEsol": 1.99, "RPBE": 1.75}}, "agreement": "r²SCAN, r²SCAN+rVV10, PBEsol and RPBE put the static binding energy from 1.74 to 2.01 eV, a spread of 14% of r²SCAN's value.", "log₁₀ of the vacancies per host atom that would trap half of the guests": {"100 °C": {"r²SCAN": -26.6, "r²SCAN+rVV10": -27.4, "PBEsol": -27.0, "RPBE": -23.9}, "400 °C": {"r²SCAN": -14.8, "r²SCAN+rVV10": -15.3, "PBEsol": -15.0, "RPBE": -13.3}, "800 °C": {"r²SCAN": -9.3, "r²SCAN+rVV10": -9.6, "PBEsol": -9.5, "RPBE": -8.4}}, "in r²SCAN": {"form": "The guest is on a site of Si, 0.16 Å from its centre. An atom of Si (2.3 Å from the guest) stands on a site of Ni.", "guest's nearest atoms' distances, Å": {"Ni": [2.19, 2.27, 2.27, 2.31, 2.51], "Si": [2.31, 2.56, 2.84]}, "guest's Bader charge, e": -0.62, "guest's Bader volume, Å³": 14.8, "quanta of the guest's vibrations, meV": [33, 39, 47], "relaxation volume, Å³": 5.8, "strain energy of the fixed cell, eV": 0.02, "atoms around the guest (x y z from it, Å)": "Ni 1.66 0.13 -1.42; Ni -0.85 0.09 -2.10; Ni -0.94 -1.56 1.36; Ni 1.60 -1.52 0.69; Si -0.92 1.70 1.27; Ni 1.58 1.80 0.73; Si -1.84 -1.58 -0.83; Si -1.90 1.82 -1.05; Si 0.76 -1.57 -2.72; Si 0.02 -3.24 0.11; Si 2.57 0.13 1.98; Si -2.62 0.01 2.03; Si 0.75 1.81 -2.71; Si 0.73 -1.56 2.90"}}, "at the Si vacancy": {"lone vacancy's formation energy, eV": {"r²SCAN": 1.69, "r²SCAN+rVV10": 1.82, "PBEsol": 2.12, "RPBE": 1.55}, "solution energy, with the making of the vacancy, eV": {"from P₂ gas": {"static": {"r²SCAN": -0.8, "r²SCAN+rVV10": -0.97, "PBEsol": -0.95, "RPBE": -0.41}, "with zero-point energies": {"r²SCAN": -0.77, "r²SCAN+rVV10": -0.93, "PBEsol": -0.91, "RPBE": -0.38}}, "from PH₃, leaving H₂": {"static": {"r²SCAN": 0.18, "r²SCAN+rVV10": 0.01, "PBEsol": 0.12, "RPBE": 0.39}, "with zero-point energies": {"r²SCAN": -0.01, "r²SCAN+rVV10": -0.17, "PBEsol": -0.05, "RPBE": 0.22}}}, "binding energy, eV": {"static": {"r²SCAN": 4.28, "r²SCAN+rVV10": 4.43, "PBEsol": 4.52, "RPBE": 3.83}, "with zero-point energies": {"r²SCAN": 4.29, "r²SCAN+rVV10": 4.44, "PBEsol": 4.53, "RPBE": 3.84}}, "agreement": "r²SCAN, r²SCAN+rVV10, PBEsol and RPBE put the static binding energy from 3.83 to 4.52 eV, a spread of 16% of r²SCAN's value.", "log₁₀ of the vacancies per host atom that would trap half of the guests": {"100 °C": {"r²SCAN": -57.9, "r²SCAN+rVV10": -59.9, "PBEsol": -61.1, "RPBE": -51.9}, "400 °C": {"r²SCAN": -32.0, "r²SCAN+rVV10": -33.2, "PBEsol": -33.8, "RPBE": -28.7}, "800 °C": {"r²SCAN": -20.1, "r²SCAN+rVV10": -20.8, "PBEsol": -21.2, "RPBE": -18.0}}, "in r²SCAN": {"form": "The guest is on a site of Si, 0.04 Å from its centre.", "guest's nearest atoms' distances, Å": {"Ni": [2.2, 2.27, 2.27, 2.32, 2.36, 2.36], "Si": [2.68, 2.68]}, "guest's Bader charge, e": -0.3, "guest's Bader volume, Å³": 13.9, "quanta of the guest's vibrations, meV": [32, 38, 44], "relaxation volume, Å³": 0.0, "strain energy of the fixed cell, eV": 0.0, "atoms around the guest (x y z from it, Å)": "Ni -1.63 0.00 1.48; Ni 0.96 -1.61 -1.28; Ni 0.96 1.61 -1.28; Ni 0.89 0.00 2.14; Ni -1.57 -1.65 -0.63; Ni -1.57 1.65 -0.63; Si 1.87 -1.68 0.91; Si 1.87 1.68 0.91; Si -2.55 0.00 -1.92; Si 2.60 0.00 -1.92; Si -0.72 -1.68 2.76; Si -0.72 1.68 2.76; Si 0.02 -3.35 -0.05; Si 0.02 3.35 -0.05; Si -0.71 -1.66 -2.84; Si -0.71 1.66 -2.84"}}}, "notes_on_the_results": {"doubts": ["In the lowest interstitial at least one of the host's atoms has left its own site, which may take a high barrier. The values assume that such an atom stays near, though it may go off altogether and leave the guest with a vacancy. By the quicker settings, the guest in the undisturbed crystal lies about 1.6 eV higher, and would have a higher solution energy, a stronger binding to vacancies and perhaps a lower barrier, by up to that much."]}, "run_times": ["a perfect crystal, relaxed in r²SCAN in VASP, 4 runs (1 to 8 atoms): 64 to 976 s each on 32 vCPUs (AMD EPYC, Intel Xeon).", "a perfect crystal, relaxed in PBEsol in VASP, 3 runs (1 to 8 atoms): 35 to 882 s each on 32 vCPUs (AMD EPYC, Intel Xeon).", "a perfect crystal, relaxed in RPBE in VASP, 3 runs (1 to 8 atoms): 33 to 1,000 s each on 32 vCPUs (AMD EPYC, Intel Xeon).", "a perfect crystal, relaxed in r²SCAN+rVV10 in VASP, 3 runs (1 to 8 atoms): 77 to 1,468 s each on 32 vCPUs (AMD EPYC, Intel Xeon).", "a reference gas, relaxed in r²SCAN in VASP, with its vibrations, 3 runs (2 to 4 atoms): 186 to 377 s each on 16 vCPUs (AMD EPYC).", "a reference gas, relaxed in PBEsol in VASP, with its vibrations, 3 runs (2 to 4 atoms): 65 to 195 s each on 16 vCPUs (AMD EPYC, Intel Xeon).", "a reference gas, relaxed in RPBE in VASP, with its vibrations, 3 runs (2 to 4 atoms): 90 to 153 s each on 16 vCPUs (AMD EPYC).", "a reference gas, relaxed in r²SCAN+rVV10 in VASP, with its vibrations, 3 runs (2 to 4 atoms): 446 to 859 s each on 16 vCPUs (AMD EPYC).", "single points in r²SCAN and r²SCAN+rVV10 in VASP, with Bader charges by critic2, and r²SCAN's levels on the fine mesh, 14 runs (95 to 97 atoms): 2,735 to 5,034 s each on 32 vCPUs (AMD EPYC, Intel Xeon).", "a PBEsol single point in VASP, on the coarse mesh, 14 runs (95 to 97 atoms): 394 to 540 s each on 16 vCPUs (AMD EPYC, Intel Xeon).", "a RPBE single point in VASP, on the coarse mesh, 14 runs (95 to 97 atoms): 383 to 774 s each on 16 vCPUs (AMD EPYC, Intel Xeon).", "a search for forms and paths with the learned potential PET-MAD-S 1.6, which only proposes structures (97 atoms): 1,225 s on 8 vCPUs (Intel Xeon).", "a search for forms and paths with the learned potential PET-OMat-S 1.0, which only proposes structures (97 atoms): 817 s on 8 vCPUs (AMD EPYC).", "the choice of the next runs, with any further paths from the learned potential PET-MAD-S 1.6, 9 runs: 3 to 246 s each on 4 vCPUs (AMD EPYC, Intel Xeon).", "a r²SCAN single point in VASP, to screen a proposed structure, 90 runs (95 to 97 atoms): 375 to 1,330 s each on 16 vCPUs (AMD EPYC, Intel Xeon).", "a r²SCAN relaxation in VASP, with the guest's force constants, 6 runs (96 to 97 atoms): 1,358 to 1,985 s each on 32 vCPUs (AMD EPYC, Intel Xeon).", "a r²SCAN search for a saddle in VASP, with the guest's force constants and a descent to its ends, 9 runs (97 atoms): 3,817 to 8,548 s each on 32 vCPUs (AMD EPYC, Intel Xeon).", "PBEsol single points in VASP, with and without spin, 4 runs (96 to 97 atoms): 1,220 to 2,013 s each on 16 vCPUs (AMD EPYC, Intel Xeon).", "a search for single sites' forms with the learned potential PET-MAD-S 1.6, which only proposes structures, 2 runs (95 atoms): 472 to 602 s each on 4 vCPUs (AMD EPYC).", "a search for single sites' forms with the learned potential PET-OMat-S 1.0, which only proposes structures, 2 runs (95 atoms): 325 to 388 s each on 4 vCPUs (AMD EPYC).", "a r²SCAN relaxation in VASP, 2 runs (95 atoms): 648 to 865 s each on 32 vCPUs (AMD EPYC).", "a search for the guest's forms at a vacancy with the learned potential PET-MAD-S 1.6, which only proposes structures, 4 runs (96 atoms): 127 to 638 s each on 8 vCPUs (AMD EPYC, Intel Xeon).", "a search for the guest's forms at a vacancy with the learned potential PET-OMat-S 1.0, which only proposes structures, 2 runs (96 atoms): 96 to 112 s each on 8 vCPUs (Intel Xeon)."]}